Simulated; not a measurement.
{"property": "local vibrational modes of a defect", "host": "monoclinic HfO₂", "formula": "HfO2", "defect": "Ca on a site of Hf paired with N on a site of O", "symbol": "Ca_Hf–N_O", "charge": "0", "space_group_of_the_host": "P2_1/c", "series": ["Local modes of N on a site of O paired with another defect, in monoclinic HfO₂", "Local modes of Ca_Hf–N_O in monoclinic HfO₂, by charge", "Local modes of Ca_Hf–N_O(0) across hosts"], "method": "Every value is calculated by DFT, and not measured, in the plane-wave PAW program VASP 6.6.1, and is in the meta-GGA r²SCAN unless it's under another method's name. The cell has 96 sites, on the lattice of r²SCAN in our DFT code, with one mean-value k-point, a cutoff of 500 eV and the PAW files Ca_sv_GW, Hf_sv_GW, N_GW_new and O_GW_new. Each run began with a rough one in PBEsol. The form and spin that it starts from were the lowest at this charge in HSE06, in a search of many sites, shapes and spins in our DFT code, on an earlier build, in which this charge is stable for some Fermi levels. That leaves out states whose carrier spreads into the host's bands. Such a search misses a lower form in about 4% of cases. r²SCAN relaxed that start, and moved the light atom (N#1) by ±0.02 Å along three axes. The other force constants began as the perfect supercell's in r²SCAN, with guessed springs for new bonds. Those that a local mode needs were then calculated, by further moves along it, until at least 95% of it lay along calculated moves. That analysis is by our own code. To compare methods, the screened hybrid HSE06 and the GGAs PBEsol and RPBE were each set to relax the defect in that cell, and to move it there along the highest of those modes, up to three (only the highest of a degenerate set), allowing for a small change in their shape. All keep that one lattice. Each method's own would change its values. There is no dispersion term, spin–orbit coupling, temperature or zero-point expansion of the lattice.", "lab_check": "For modes of heavier atoms, r²SCAN passed a check against 45 measured lines in semiconductors, with none in an oxide. It found no mode for one. Its harmonic values of the rest were 2.0% off on average and 9% at worst, and its changes between defects in one host were 8% off, with the right sign in 269 of the 270 that were over 3%. HSE06 was about 2% off, and PBEsol and RPBE 3 to 4% too low. Over both H and heavier atoms, 45 isotope shifts were 4.6% off. Most of the measured lines were read in abstracts, reviews and tables, and no mode in a gap of the host's bands was among them.", "known_error": "In 95 defects in oxides, nitrides and other crystals with wide gaps, a cell of about twice this size changed local modes by 0.5% on average and 2.6% at most, but for one that relaxed otherwise. A 2×2×2 k-mesh changed those of about 120 defects by 0.2% on average and 3% at most. Harder PAW files at 950 eV changed 115 defects' modes by 0.5% on average and 7% at most. Moving every atom changed three defects' by at most 0.2%. A mode near a band's edge can count as local in one cell and not in another, and one can be missed if it's weakly localised, above all in a gap, or if it lies mostly on a displaced neighbour. Under 1,000 cm⁻¹ HSE06's values, which come from its forces, are now and then rough. ", "definitions": "A local mode here lies outside the perfect crystal's phonon bands (over 1% above their top, or in a gap and 2.5% clear of them), and has at least 30% of its kinetic energy on the light atoms and their neighbours. The defect's other atoms may have modes of their own, which are given apart, and only where they were calculated and lie over 2% above the bands. The point group is that of the atoms within about 3 Å of the defect, to 0.05 Å. Modes that it makes degenerate are given as one, at their mean, since the cell's shape and its k-points can split them, and can lower the point group too. Wavenumbers are harmonic unless they're called anharmonic, and are for each element's commonest isotope. Whether a mode shows in infrared absorption or Raman scattering isn't calculated. A light atom's force constants and own wavenumbers are with every other atom held, along its three principal axes, and aren't lines of a spectrum. Its quartiles are those of the wavenumbers among which its kinetic energy along that axis is shared once all atoms move. Inside the host's bands these are rough, since they rest mostly on the perfect crystal's force constants, and are no sharp lines. A small v is a vacancy.", "structure_in_r²SCAN": {"shape": "One Ca lies on a 7-fold site of Hf, with 6 O at 2.18 to 2.37 Å and 1 N at 2.42 Å. One N lies between the sites, with 1 O at 1.38 Å, 2 Hf at 2.28 to 2.39 Å and 1 Ca at 2.42 Å. A 3-fold site of O is empty, 2.16 Å from the Ca and 1.59 Å from the N. Those two atoms are 2.42 Å apart.", "point_group": "C1", "atoms_Å": {"N#1": "0.000 0.000 0.000", "O#2": "0.016 -0.978 0.977", "Hf#3": "-1.459 0.398 1.704", "Hf#4": "1.960 0.762 -1.144", "Ca#5": "-1.040 -2.001 -0.885"}, "largest_force_left_eV/Å": 0.008}, "electrons_in_r²SCAN": {"net_spin_μB": 1, "moments_in_the_atoms'_spheres_μB": {"N#1": 0.53, "O#2": 0.14}, "least_gap_within_one_spin_at_the_k_point_eV": 1.91, "energies_of_other_net_spins_above_it_unrelaxed_eV": {"3 μB": 4.04}}, "top_of_the_host's_phonon_bands_in_r²SCAN": "820 cm⁻¹, from the force constants of a perfect cell of 144 sites. Those lack the long-range field of the longest longitudinal optical waves, which may lie higher, or in a gap. Without that field a gap among the optical bands can also close, and a mode in it then isn't listed.", "local_modes": [{"r²SCAN_wavenumber_cm⁻¹": 1013, "degeneracy": 1, "lies": "23% above the host's phonon bands", "motion": "It mainly stretches O#2–N#1.", "shares_of_its_kinetic_energy": {"O#2": 0.5, "N#1": 0.49}, "moves_for_a_longest_of_1": {"N#1": "0.02 0.71 -0.71", "O#2": "0.18 -0.71 0.60"}, "changes_of_bonds_with_those_moves": {"N#1–O#2": 1.93, "N#1–Hf#3": 0.42, "N#1–Hf#4": -0.58, "N#1–Ca#5": 0.35}, "isotopes_in_r²SCAN": [{"change": "¹⁵N in place of ¹⁴N at N#1", "wavenumber_cm⁻¹": 997, "shift_cm⁻¹": -16.4}, {"change": "¹⁸O in place of ¹⁶O at O#2", "wavenumber_cm⁻¹": 985, "shift_cm⁻¹": -28.4}], "by_method_cm⁻¹": {"r²SCAN": 1013, "HSE06": 1100, "PBEsol": 1036, "RPBE": 993}, "methods'_range_as_%_of_their_mean": 10.4}], "light_atoms_in_r²SCAN": [{"atom": "N#1", "neighbours_Å": {"O#2": 1.383, "Hf#3": 2.279, "Hf#4": 2.394, "Ca#5": 2.423}, "principal_axes": [{"axis": "-0.07 -0.73 0.68", "force_constant_eV/Å²": 29.2, "own_wavenumber_cm⁻¹": 753, "quartiles_cm⁻¹": [280, 700, 1010]}, {"axis": "0.89 -0.35 -0.28", "force_constant_eV/Å²": 11.5, "own_wavenumber_cm⁻¹": 472, "quartiles_cm⁻¹": [390, 470, 520]}, {"axis": "0.44 0.59 0.67", "force_constant_eV/Å²": 7.69, "own_wavenumber_cm⁻¹": 386, "quartiles_cm⁻¹": [300, 400, 430]}]}], "bonds_by_method_Å": {"N#1–O#2": {"r²SCAN": 1.383, "HSE06": 1.361, "PBEsol": 1.37, "RPBE": 1.39}}, "host_crystal": {"primitive_cell_Å": ["5.1136 0.0000 -0.0068", "0.0000 5.1816 0.0000", "-0.8647 0.0000 5.2237"], "supercell_matrices": {"96 sites": [[0, 0, -2], [2, 0, 1], [-1, -2, 0]]}}, "run_times": ["r²SCAN relaxation, force constants and local modes, in VASP, in the small cell (96 atoms): 1,797 s on 32 vCPUs (AMD EPYC).", "HSE06 relaxation and displacements, in VASP, in the small cell (96 atoms): 5,371 s on 32 vCPUs (AMD EPYC).", "PBEsol relaxation and displacements, in VASP, in the small cell (96 atoms): 702 s on 32 vCPUs (AMD EPYC).", "RPBE relaxation and displacements, in VASP, in the small cell (96 atoms): 1,418 s on 32 vCPUs (AMD EPYC).", "r²SCAN single point at another spin, in VASP, in the small cell (96 atoms): 167 s on 32 vCPUs (Intel Xeon)."]}